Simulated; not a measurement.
{"formula": "Sr5Sb3F", "space_group": "I4/mcm", "property": "Seebeck coefficient against doping and temperature", "of": {"carriers": "holes"}, "method": {"name": "Boltzmann equation at a constant relaxation time, on r²SCAN's bands with spin–orbit coupling and without rVV10", "program": "The DFT code and BoltzTraP2 26.3.1", "known_error": "In our tests on 18 doped crystals with gaps under 1 eV in r²SCAN, it missed 76 measured coefficients by 24 μV/K in the median, and nine in ten by under 100."}, "notes": ["BoltzTraP2 interpolated the bands from 150 k-points that symmetry leaves distinct, and misses further points near the edges by about 2 meV.", "Each mass is that of one parabolic band with as many holes and the same conductivity or Seebeck coefficient. Those are of the holes alone, and count the undoped crystal's own among them.", "The values without an axis are for grains of all orientations side by side.", "While one sign of carrier conducts, the coefficient depends on how the relaxation time changes with energy, and not on its length. The second set of values has scattering in proportion to the density of states, which in doped crystals missed measurements by more, nearly always falling short, and sometimes had the wrong sign.", "The highest power factor is sought among the dopings of 10¹⁷ to 10²¹ per cm³ that give the coefficient the carriers' own sign, and leave the Fermi level within 0.5 eV of the gap.", "Doping only moves the Fermi level in the static crystal's bands, which is crude at 10²¹ per cm³. Phonon drag and polarons are left out, and whether the crystal can be so doped or so heated isn't calculated.", "The remaining notes are on the crystal's structure and ground state.", "Without spin–orbit coupling, a narrow gap in r²SCAN+rVV10 of a compound of Sb, Te, Hg or Tl can be too wide as well as too narrow.", "With spin–orbit coupling a gap in r²SCAN+rVV10 is usually too narrow, so it needn't be nearer the real one than the gap without."], "caution": "Some of these results are doubtful; see the notes after them.", "structure": {"cell": {"a": 8.93, "c": 14.608}, "sites": [["Sr", "4c", 0, 0, 0], ["Sr", "16l", 0.1497, 0.6497, 0.1412], ["Sb", "4a", 0, 0, 0.25], ["Sb", "8h", 0.3454, 0.8454, 0], ["F", "4b", 0, 0.5, 0.25]], "relaxed_in": "r²SCAN+rVV10", "starting_structure": "a guess, made by putting other elements into another crystal's structure, and relaxing or resizing it with learned potentials"}, "values": {"net_doping_per_cm3": [1e+18, 1e+19, 1e+20, 1e+21], "seebeck_coefficient_microvolt_per_K": {"300 K": [376, 191, 70, 26], "600 K": [486, 293, 136, 49], "900 K": [380, 361, 188, 65]}, "seebeck_coefficient_with_scattering_by_density_of_states_microvolt_per_K": {"300 K": [310, 130, 17, -4], "600 K": [406, 214, 57, -4], "900 K": [406, 273, 99, -1]}, "seebeck_coefficient_by_axis_microvolt_per_K": {"a": {"300 K": [376, 191, 71, 27], "600 K": [487, 294, 137, 50], "900 K": [414, 364, 190, 66]}, "c": {"300 K": [378, 192, 56, 7], "600 K": [472, 279, 111, 16], "900 K": [25, 326, 157, 38]}}, "conductivity_over_relaxation_time_1e18_per_ohm_m_s": {"300 K": [0.081, 0.77, 5.6, 30], "600 K": [0.064, 0.62, 5.1, 29], "900 K": [0.071, 0.51, 4.5, 26]}, "conductivity_over_relaxation_time_by_axis_1e18_per_ohm_m_s": {"a": {"300 K": [0.11, 1.1, 7.9, 43], "600 K": [0.09, 0.87, 7.2, 42], "900 K": [0.097, 0.72, 6.3, 38]}, "c": {"300 K": [0.017, 0.16, 1.2, 3.5], "600 K": [0.013, 0.13, 0.96, 3.2], "900 K": [0.019, 0.096, 0.77, 2.9]}}, "undoped_seebeck_coefficient_microvolt_per_K": {"600 K": 64, "900 K": 15}, "undoped_seebeck_coefficient_with_scattering_by_density_of_states_microvolt_per_K": {"600 K": 471, "900 K": 297}, "undoped_seebeck_coefficient_by_axis_microvolt_per_K": {"a": {"600 K": 177, "900 K": 98}, "c": {"600 K": -520, "900 K": -425}}, "undoped_conductivity_over_relaxation_time_1e18_per_ohm_m_s": {"600 K": 0.0018, "900 K": 0.047}, "undoped_conductivity_over_relaxation_time_by_axis_1e18_per_ohm_m_s": {"a": {"600 K": 0.0023, "900 K": 0.059}, "c": {"600 K": 0.00089, "900 K": 0.022}}, "undoped_carriers_of_each_sign_per_cm3": {"600 K": 1.6e+16, "900 K": 4.9e+17}, "fermi_level_below_the_valence_band_top_eV": {"300 K": [-0.05, 0.02, 0.15, 0.44], "600 K": [-0.16, -0.04, 0.12, 0.42], "900 K": [-0.29, -0.13, 0.08, 0.4]}, "conductivity_mass_in_electron_masses": {"300 K": [0.35, 0.37, 0.5, 0.94], "600 K": [0.44, 0.45, 0.55, 0.98], "900 K": [0.55, 0.56, 0.63, 1.1]}, "seebeck_mass_in_electron_masses": {"300 K": [0.4, 0.41, 0.52, 0.87], "600 K": [0.47, 0.48, 0.57, 0.82], "900 K": [0.56, 0.56, 0.62, 0.74]}, "highest_power_factor_over_relaxation_time_1e10_W_per_m_K2_s": {"300 K": 3.0, "600 K": 9.7, "900 K": 17}, "doping_at_that_power_factor_per_cm3": {"300 K": 2e+19, "600 K": 2e+20, "900 K": 3e+20}, "seebeck_coefficient_at_that_power_factor_microvolt_per_K": {"300 K": 137, "600 K": 102, "900 K": 134}, "gap_of_these_bands_eV": 0.82}, "ground_state": {"method": "r²SCAN+rVV10", "program": "dft", "energy_above_hull_meV_per_atom": 0, "magnetic_order": "none"}, "notes_on_the_results": {"notes": ["The undoped crystal's own electrons and holes change the coefficient by 10 μV/K or more up to 10¹⁸ per cm³ at 900 K, and the second set's often at heavier doping and lower temperature too. Those values hang on the gap, and on giving electrons and holes the same relaxation time. r²SCAN usually makes a gap too narrow. HSE06 gives these bands a gap of 0.99 eV.", "The bands have a gap of 0.82 eV, against a gap of 0.99 eV without spin–orbit coupling.", "Within 0.3 eV of their top, the valence bands have maxima at Γ (one valley) and at Γ (one valley, 0.25 eV lower).", "The undoped values hang on the gap, and the coefficient above all on the assumption that electrons and holes have the same relaxation time. At 600 K they hold only for a perfect crystal, since a real one's defects can outnumber so few carriers. At 300 K the gap is too wide for the sums to give them."]}, "run_times": {"this_property": ["r²SCAN single point, 2 runs (18 atoms): 16 s (16 k-points) and 25 s (75 k-points) on 4 vCPUs (AMD EPYC).", "r²SCAN single point with band energies (18 atoms, 16 k-points, bands at 37 k-points): 14 s on 16 vCPUs (AMD EPYC).", "r²SCAN single point with band energies (18 atoms, 16 k-points, bands at 14 k-points): 20 s on 4 vCPUs (AMD EPYC).", "r²SCAN+SOC single point with band energies, 3 runs (18 atoms, 16 k-points): from 32 s (bands at 12 k-points) to 2.8 min (bands at 89 k-points) on 16 vCPUs, summing to 4.2 min.", "BoltzTraP2, band interpolation and Boltzmann transport (18 atoms, 14 bands, 150 irreducible k-points): 2 s on 4 vCPUs (AMD EPYC).", "BoltzTraP2, band interpolation and search for valleys (18 atoms, 14 bands, 150 irreducible k-points): 2 s on 4 vCPUs (AMD EPYC).", "Together these used 76 vCPU-minutes."]}}